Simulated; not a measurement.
{"material": "P4₂/mnm TaO₂(100) on R-3c IrF₃(0001)", "family": "metals on semiconductors and insulators", "design": {"substrate": "IrF3", "film": "TaO2", "fit": 1}, "method": "One abrupt interface between two stoichiometric slabs in vacuum, at 0 K, with the film strained to the substrate. Indices are on the axes of each space group's standard setting. Each crystal was relaxed beforehand in r²SCAN+rVV10 in VASP. The learned potential PET-MAD ranked its faces and endings, and with D3 chose the arrangement, and but for magnetic metals and some other magnets set the film's thinning and inner displacements and each slab's far face, which DFT holds as they are. r²SCAN+rVV10 in our DFT code (PAW, 480 eV, dipole correction) relaxed up to 6 Å on each side of the interface, and the same atoms of each slab alone, for up to three pairs of endings. The values are those of the pair with the highest work of separation less the cost of its two cuts, which is the potential's less what the bare slabs gain in DFT. Band edges are those of the unstrained bulk crystals in HSE06, plus any spin–orbit shift from r²SCAN in VASP, lined up by the atoms' potentials in each slab's middle, and followed to the interface along any field there.", "check_against_measurements": {"summary": "The barriers were compared with published measurements on 249 pairs, whatever face was measured and with a pair's two barriers related by its measured gap, and were 0.45 eV off for electrons and 0.53 for holes (root mean square), with the largest misses on wide gaps. Their differences between two substrates under one metal beat predicting none, though for electrons only narrowly without the gaps of over 5 eV, but those between two metals on one substrate didn't: they were 0.44 eV off against 0.38, though 70% of those measured at 0.2 eV or more had the right sign. The works were compared with those of 62 pairs, mostly from liquid drops on ceramics or glass and then raised by 28% (the median by which the solid metals' calculated surface energies exceed their liquids' measured surface tensions), and were 0.76 J/m² too high on average, most of all on nitrides, SiC and diamond, and their differences were worse than predicting none (1.04 against 0.54 J/m²). The dipole is unchecked. Where two metals' barriers were calculated to differ by 0.65 eV or more, the measured difference was typically a third of that, so a ranking of metals is the calculation's, and may not hold in real contacts. The 25 electron barriers that were calculated at 0.6 eV or less, with 1.5 eV or more for holes, were 0.5 eV too low on average. About a fifth of the library was added after this comparison: most of its magnets, ordered alloys and semimetals, every crystal of over 24 atoms, and those with Pr, Nd or a noble gas. Eleven electron barriers with those metals, seven of them Cr's, were then 0.77 eV off, or 0.43 without Cr on BN, which was 2.2 eV too low. Three more were stopped unfinished.", "properties": {"electron barrier": {"bar": "missed, with an error in a change of substrate of 0.63 eV, against a bar of 0.40 and 1.31 for predicting no change", "least_change_taken_as_resolved": "0.65 eV"}, "hole barrier": {"bar": "missed, with an error in a change of substrate of 0.80 eV, against a bar of 0.40 and 1.71 for predicting no change", "least_change_taken_as_resolved": "0.8 eV"}}, "failed": {"a barrier's change between two metals on one substrate": "an error of 0.44 eV, against a bar of 0.40 and 0.38 for predicting no change", "work of separation": "an error in a change of 1.04 J/m², against a bar of 0.45 and 0.54 for predicting no change"}}, "known_limit": "Against measurements of liquid metals on crystals with a gap, this method's works of separation did worse than predicting no change. They are those of ideal, clean faces, and can be many times the measured ones, above all on diamond, SiC and nitrides. Our DFT code often warns that a k-mesh, which is shifted off Γ, lacks the crystal's symmetry. For 107 bulk crystals with that warning, the HSE06 gaps were within 0.1 eV of VASP's. Its effect on the slabs is untested.", "warnings": ["Nothing tests how far the two crystals would react in time, or whether this interface could be grown. Other faces, endings or oxygen contents can give very different values."], "caution": "Some of these results are doubtful; see the notes after them.", "substrate": {"formula": "IrF3", "space_group": "R-3c", "lattice_lengths_A": [4.888, 4.888, 13.604], "face": "(0001)", "cells_in_the_ending": 2, "outer_planes_before_relaxing": "Ir, F₆ at 1.1 Å, Ir₂ at 2.3 Å", "on_the_relaxed_bare_face": "each element's outermost atom lies at a depth of 0.0 Å for F and 1.0 Å for Ir", "hse06_gap_eV": 3.23, "r2scan_rvv10_gap_without_spin_orbit_coupling_eV": 1.74, "spin_orbit_coupling_included": true, "bare_ionisation_energy_eV": 8.09, "bare_electron_affinity_eV": 4.86}, "film": {"formula": "TaO2", "space_group": "P4_2/mnm", "lattice_lengths_A": [4.948, 4.948, 2.853], "face": "(100)", "cells_in_the_ending": 1, "outer_planes_before_relaxing": "O, Ta at 1.1 Å, O at 2.1 Å, O at 2.5 Å", "on_the_relaxed_bare_face": "each element's outermost atom lies at a depth of 0.0 Å for O and 1.4 Å for Ta", "note": "The lattice lengths are the unstrained crystal's, and the bare levels the strained film's.", "bare_work_function_eV": 4.68}, "fit": "3 cells of TaO₂(100) on 2 of IrF₃(0001), with [010] along [1-210], in 41.4 Å² and 109 atoms; the film is strained by −1.1% and −1.2% in the plane and +1.5% along its normal", "values": {"electron_barrier_eV": 1.63, "hole_barrier_eV": 1.6, "work_of_separation_J_per_m2": 2.74, "shortest_distance_across_A": 2.02, "interface_dipole_eV": -1.81}, "standard_errors": {}, "definitions": {"electron_barrier_eV": "The substrate's conduction edge less the Fermi level.", "hole_barrier_eV": "The Fermi level less the substrate's valence edge.", "work_of_separation_J_per_m2": "The energy to part the interface into two relaxed slabs, with the film still strained.", "shortest_distance_across_A": "The shortest distance between an atom of the substrate and one of the film.", "interface_dipole_eV": "How far joining raises the film's levels against the substrate's, from where a common vacuum level puts them."}, "search": ["the learned potential PET-MAD, with D3's dispersion, relaxed 64 placings of 2 pairs of endings, and has a work of separation of 2.39 J/m² for this one", "IrF₃(0001) is made neutral by a partly filled outer plane, and ends, before relaxing and in 2 cells of its face, in Ir, F₆ at 1.1 Å, Ir₂ at 2.3 Å", "TaO₂ ends, before relaxing and in one cell of its face, in O, Ta at 1.1 Å, O at 2.1 Å, O at 2.5 Å"], "other_endings": ["in the same DFT with IrF₃ ending in F, Ir at 1.1 Å, F₅ at 2.3 Å, which ranks 0.77 J/m² behind: electron barrier 1.77 eV, hole barrier 1.46 eV, dipole −1.71 eV and work of separation 1.96 J/m², with a bare ionisation energy of 7.85 eV for IrF₃ and Ta–F nearest across (its joined cell's furthest atom, of F, moved 2.73 Å; less sure, for a field in a slab, states deep in a bare slab's gap, a rearranged joined cell, a rearranged bare slab and the start of a reaction or of mixing)"], "bonding": "shortest distance across 2.02 Å (Ta–F, the film's atom first); contacts within 1.17 times their covalent radii and 0.7 Å of both atoms' shortest: Ta–F 12.1 per nm² at 2.02–2.34 Å, O–Ir 2.4 per nm² at 2.02 Å, Ta–Ir 4.8 per nm² at 2.47–2.61 Å", "structure": {"cell_A": [[4.888, 0.0, 0.0], [0.0, 8.467, 0.0], [0.0, 0.0, 44.8]], "symbols": "Ir F F F F F F Ir Ir F F F F F F Ir Ir F F F F F F Ir Ir F F F F F F Ir Ir F F F F F F Ir Ir F F F F F F Ir Ir F F F F F F Ir Ir F F F F F F Ir O Ta O O Ta O O Ta O O Ta O O Ta O O Ta O O Ta O O Ta O O Ta O O Ta O O Ta O O Ta O O Ta O O Ta O O Ta O", "substrate_atoms": 64, "positions_from_the_learned_potential_A": [[4.75, 4.93, 7.53], [0.98, 1.35, 7.89], [1.52, 3.82, 7.65], [3.89, 3.09, 7.29], [3.04, 5.85, 7.37], [3.09, 8.4, 7.71], [0.72, 6.73, 7.71], [0.24, 2.78, 8.84], [2.38, 7.05, 8.81], [4.16, 4.16, 10.14], [4.11, 1.48, 9.97], [1.69, 2.68, 10.18], [1.69, 8.41, 10.1], [1.61, 5.57, 10.02], [4.06, 7.1, 9.94], [2.47, 4.21, 11.22], [4.89, 0.01, 11.17], [3.23, 8.42, 12.35], [3.31, 2.82, 12.35], [0.79, 1.45, 12.35], [0.79, 4.19, 12.35], [0.87, 7.06, 12.35], [3.23, 5.69, 12.35], [2.44, 1.41, 13.48], [4.89, 5.64, 13.48], [1.65, 2.87, 14.61], [1.58, 0.0, 14.61], [4.1, 1.37, 14.61], [4.1, 7.1, 14.61], [4.02, 4.23, 14.61], [1.65, 5.6, 14.61], [4.89, 2.82, 15.75], [2.44, 7.06, 15.75], [0.79, 7.01, 16.88], [0.87, 1.41, 16.88], [3.23, 0.04, 16.88], [3.23, 2.78, 16.88], [3.31, 5.64, 16.88], [0.79, 4.28, 16.88], [4.89, 0.0, 18.01], [2.44, 4.23, 18.01], [4.08, 1.44, 19.19], [4.06, 7.1, 19.24], [1.63, 8.44, 19.2], [1.66, 5.68, 19.15], [1.6, 2.79, 19.12], [4.09, 4.22, 19.16], [2.43, 1.43, 20.36], [0.04, 5.64, 20.32], [3.33, 5.72, 21.54], [3.24, 0.15, 21.67], [0.91, 7.03, 21.46], [0.8, 1.34, 21.57], [0.89, 4.12, 21.34], [3.3, 2.89, 21.46], [2.44, 7.09, 22.72], [0.07, 2.88, 22.64], [1.2, 8.3, 23.75], [1.94, 5.5, 23.77], [3.79, 7.47, 24.28], [4.5, 4.62, 23.52], [4.31, 1.62, 24.37], [1.47, 2.92, 24.03], [3.45, 4.43, 25.16], [0.34, 4.05, 37.51], [0.77, 5.46, 36.25], [2.07, 4.05, 35.56], [4.37, 5.47, 34.86], [3.18, 4.06, 33.85], [2.0, 5.47, 32.88], [4.49, 4.05, 32.39], [0.71, 5.46, 31.35], [1.86, 4.05, 30.46], [4.16, 5.51, 30.04], [3.18, 4.15, 28.86], [1.73, 5.52, 28.28], [4.73, 3.67, 27.73], [0.18, 5.48, 26.82], [1.73, 4.15, 26.16], [0.34, 1.23, 37.51], [0.77, 2.64, 36.25], [2.07, 1.23, 35.56], [4.37, 2.65, 34.86], [3.18, 1.24, 33.85], [2.0, 2.65, 32.88], [4.49, 1.23, 32.39], [0.71, 2.64, 31.35], [1.82, 1.23, 30.45], [4.16, 2.59, 29.95], [3.19, 1.22, 28.67], [2.14, 2.66, 28.15], [4.23, 1.25, 26.99], [0.37, 2.78, 26.0], [1.5, 1.14, 25.83], [0.34, 6.87, 37.51], [0.77, 8.28, 36.25], [2.07, 6.87, 35.56], [4.37, 8.29, 34.86], [3.18, 6.88, 33.85], [2.0, 8.29, 32.88], [4.49, 6.87, 32.39], [0.71, 8.29, 31.35], [1.86, 6.9, 30.48], [4.25, 8.27, 29.79], [3.16, 6.79, 28.8], [2.03, 8.32, 28.21], [4.12, 7.2, 27.09], [0.23, 8.28, 25.57], [1.29, 6.83, 25.86]], "relaxed_positions_A": [[4.75, 4.93, 7.53], [0.98, 1.35, 7.89], [1.52, 3.82, 7.65], [3.89, 3.09, 7.29], [3.04, 5.85, 7.37], [3.09, 8.4, 7.71], [0.72, 6.73, 7.71], [0.24, 2.78, 8.84], [2.38, 7.05, 8.81], [4.16, 4.16, 10.14], [4.11, 1.48, 9.97], [1.69, 2.68, 10.18], [1.69, 8.41, 10.1], [1.61, 5.57, 10.02], [4.06, 7.1, 9.94], [2.47, 4.21, 11.22], [4.89, 0.01, 11.17], [3.23, 8.42, 12.35], [3.31, 2.82, 12.35], [0.79, 1.45, 12.35], [0.79, 4.19, 12.35], [0.87, 7.06, 12.35], [3.23, 5.69, 12.35], [2.44, 1.41, 13.48], [4.89, 5.64, 13.48], [1.65, 2.87, 14.61], [1.58, 0.0, 14.61], [4.1, 1.37, 14.61], [4.1, 7.1, 14.61], [4.02, 4.23, 14.61], [1.65, 5.6, 14.61], [4.89, 2.82, 15.75], [2.44, 7.06, 15.75], [0.79, 7.01, 16.88], [0.87, 1.41, 16.88], [3.23, 0.04, 16.88], [3.23, 2.78, 16.88], [3.31, 5.64, 16.88], [0.79, 4.28, 16.88], [4.89, 0.0, 18.01], [2.44, 4.23, 18.01], [4.08, 1.45, 19.17], [4.05, 7.09, 19.23], [1.63, 8.44, 19.2], [1.66, 5.68, 19.14], [1.59, 2.78, 19.1], [4.09, 4.21, 19.15], [2.44, 1.43, 20.33], [0.03, 5.63, 20.29], [3.31, 5.72, 21.48], [3.25, 0.16, 21.64], [0.91, 7.03, 21.41], [0.8, 1.34, 21.52], [0.9, 4.11, 21.29], [3.32, 2.89, 21.42], [2.43, 7.08, 22.68], [0.08, 2.88, 22.6], [1.19, 8.3, 23.68], [1.92, 5.5, 23.7], [3.77, 7.48, 24.24], [4.5, 4.62, 23.46], [4.33, 1.66, 24.29], [1.51, 2.94, 23.96], [3.5, 4.45, 25.14], [0.3, 4.04, 37.44], [0.73, 5.45, 36.18], [2.03, 4.04, 35.49], [4.32, 5.46, 34.79], [3.13, 4.05, 33.78], [1.96, 5.46, 32.81], [4.44, 4.04, 32.32], [0.67, 5.45, 31.28], [1.81, 4.04, 30.39], [4.16, 5.51, 29.95], [3.15, 4.14, 28.79], [1.69, 5.51, 28.21], [4.72, 3.67, 27.7], [0.17, 5.48, 26.74], [1.74, 4.17, 26.09], [0.3, 1.22, 37.44], [0.73, 2.63, 36.18], [2.03, 1.22, 35.49], [4.32, 2.64, 34.79], [3.13, 1.23, 33.78], [1.96, 2.64, 32.81], [4.44, 1.22, 32.32], [0.67, 2.63, 31.28], [1.76, 1.22, 30.36], [4.12, 2.56, 29.89], [3.17, 1.19, 28.61], [2.11, 2.63, 28.04], [4.25, 1.24, 26.94], [0.42, 2.77, 25.99], [1.51, 1.15, 25.74], [0.3, 6.86, 37.44], [0.73, 8.28, 36.18], [2.03, 6.87, 35.49], [4.32, 8.28, 34.79], [3.13, 6.87, 33.78], [1.96, 8.28, 32.81], [4.44, 6.87, 32.32], [0.67, 8.28, 31.28], [1.81, 6.88, 30.41], [4.2, 8.28, 29.76], [3.13, 6.78, 28.72], [1.99, 8.32, 28.14], [4.11, 7.21, 27.04], [0.22, 8.29, 25.52], [1.29, 6.85, 25.8]], "largest_force_eV_per_A": 0.061}, "notes_on_the_results": {"warnings": ["The slab of IrF₃ carries a field, by which its levels are put 0.24 eV lower at the interface than in its middle. The values are less sure for that.", "Alone, the slab of IrF₃ has states deep in its gap, as a face that isn't fully reconstructed does. Its bare levels, the dipole and the work may therefore be far from a real surface's, and so may the line-up where the crystals hardly bond.", "The crystals have begun to react or mix, and the values include that. These atoms have lost at least half of their shortest bonds to their own crystal, and are bonded to the other: 1 F of IrF₃ (from Ir to Ta).", "Alone, the slab of IrF₃ has rearranged, moving an atom of F by 1.7 Å. Its bare levels are that slab's, and the work is measured against it."]}, "run_times": ["structure search with the learned potential PET-MAD and D3 (109 atoms): 323 s on 16 vCPUs (Intel Xeon).", "r²SCAN+rVV10 potentials and edges of a bulk crystal in our DFT code (8 atoms): 5 s on 16 vCPUs (AMD EPYC).", "HSE06 band edges of a bulk crystal in our DFT code (8 atoms): 9 s on 16 vCPUs (AMD EPYC).", "r²SCAN+rVV10 relaxation of a slab in our DFT code, 5 runs (45 to 109 atoms): 64 to 290 s each on 16 vCPUs (AMD EPYC, Intel Xeon).", "r²SCAN+rVV10 single point of a slab in our DFT code, 5 runs (45 to 109 atoms): 35 to 281 s each on 16 vCPUs (AMD EPYC, Intel Xeon)."]}